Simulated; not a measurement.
{"material": "Fd-3m LaRh₂(111) on R-3m MgAl₂Se₄(0001)", "family": "metals on semiconductors and insulators", "design": {"substrate": "MgAl2Se4", "film": "LaRh2", "fit": 1}, "method": "One abrupt interface between two stoichiometric slabs in vacuum, at 0 K, with the film strained to the substrate. Indices are on the axes of each space group's standard setting. Each crystal was relaxed beforehand in r²SCAN+rVV10 in VASP. The learned potential PET-MAD ranked its faces and endings, and with D3 chose the arrangement, and but for magnetic metals and some other magnets set the film's thinning and inner displacements and each slab's far face, which DFT holds as they are. r²SCAN+rVV10 in our DFT code (PAW, 480 eV, dipole correction) relaxed up to 6 Å on each side of the interface, and the same atoms of each slab alone, for up to three pairs of endings. The values are those of the pair with the highest work of separation less the cost of its two cuts, which is the potential's less what the bare slabs gain in DFT. Band edges are those of the unstrained bulk crystals in HSE06, plus any spin–orbit shift from r²SCAN in VASP, lined up by the atoms' potentials in each slab's middle, and followed to the interface along any field there.", "check_against_measurements": {"summary": "The barriers were compared with published measurements on 249 pairs, whatever face was measured and with a pair's two barriers related by its measured gap, and were 0.45 eV off for electrons and 0.53 for holes (root mean square), with the largest misses on wide gaps. Their differences between two substrates under one metal beat predicting none, though for electrons only narrowly without the gaps of over 5 eV, but those between two metals on one substrate didn't: they were 0.44 eV off against 0.38, though 70% of those measured at 0.2 eV or more had the right sign. The works were compared with those of 62 pairs, mostly from liquid drops on ceramics or glass and then raised by 28% (the median by which the solid metals' calculated surface energies exceed their liquids' measured surface tensions), and were 0.76 J/m² too high on average, most of all on nitrides, SiC and diamond, and their differences were worse than predicting none (1.04 against 0.54 J/m²). The dipole is unchecked. Where two metals' barriers were calculated to differ by 0.65 eV or more, the measured difference was typically a third of that, so a ranking of metals is the calculation's, and may not hold in real contacts. The 25 electron barriers that were calculated at 0.6 eV or less, with 1.5 eV or more for holes, were 0.5 eV too low on average. About a fifth of the library was added after this comparison: most of its magnets, ordered alloys and semimetals, every crystal of over 24 atoms, and those with Pr, Nd or a noble gas. Eleven electron barriers with those metals, seven of them Cr's, were then 0.77 eV off, or 0.43 without Cr on BN, which was 2.2 eV too low. Three more were stopped unfinished.", "properties": {"electron barrier": {"bar": "missed, with an error in a change of substrate of 0.63 eV, against a bar of 0.40 and 1.31 for predicting no change", "least_change_taken_as_resolved": "0.65 eV"}, "hole barrier": {"bar": "missed, with an error in a change of substrate of 0.80 eV, against a bar of 0.40 and 1.71 for predicting no change", "least_change_taken_as_resolved": "0.8 eV"}}, "failed": {"a barrier's change between two metals on one substrate": "an error of 0.44 eV, against a bar of 0.40 and 0.38 for predicting no change", "work of separation": "an error in a change of 1.04 J/m², against a bar of 0.45 and 0.54 for predicting no change"}}, "known_limit": "Against measurements of liquid metals on crystals with a gap, this method's works of separation did worse than predicting no change. They are those of ideal, clean faces, and can be many times the measured ones, above all on diamond, SiC and nitrides. Our DFT code often warns that a k-mesh, which is shifted off Γ, lacks the crystal's symmetry. For 107 bulk crystals with that warning, the HSE06 gaps were within 0.1 eV of VASP's. Its effect on the slabs is untested.", "warnings": ["Nothing tests how far the two crystals would react in time, or whether this interface could be grown. Other faces, endings or oxygen contents can give very different values."], "caution": "Some of these results are doubtful; see the notes after them.", "substrate": {"formula": "MgAl2Se4", "space_group": "R-3m", "lattice_lengths_A": [3.874, 3.874, 38.571], "face": "(0001)", "cells_in_the_ending": 1, "outer_planes_before_relaxing": "Se, Al at 1.1 Å", "on_the_relaxed_bare_face": "each element's outermost atom lies at a depth of 0.0 Å for Se, 1.1 Å for Al and 4.8 Å for Mg", "hse06_gap_eV": 1.96, "r2scan_rvv10_gap_without_spin_orbit_coupling_eV": 1.75, "spin_orbit_coupling_included": true, "bare_ionisation_energy_eV": 5.38, "bare_electron_affinity_eV": 3.42}, "film": {"formula": "LaRh2", "space_group": "Fd-3m", "lattice_lengths_A": [7.628, 7.628, 7.628], "face": "(111)", "cells_in_the_ending": 1, "outer_planes_before_relaxing": "Rh, La at 0.6 Å, Rh₃ at 2.2 Å", "on_the_relaxed_bare_face": "each element's outermost atom lies at a depth of 0.0 Å for Rh and 0.2 Å for La", "note": "The lattice lengths are the unstrained crystal's, and the bare levels the strained film's.", "bare_work_function_eV": 3.09}, "fit": "4 cells of LaRh₂(111) on 7 of MgAl₂Se₄(0001), with [1-10] along [41-50], in 91.0 Å² and 170 atoms; the film is strained by −5.0% and −5.0% in the plane and +5.1% along its normal", "values": {"electron_barrier_eV": -0.06, "hole_barrier_eV": 2.02, "work_of_separation_J_per_m2": 0.86, "shortest_distance_across_A": 2.45, "interface_dipole_eV": -0.28}, "standard_errors": {"electron_barrier_eV": 0.2, "hole_barrier_eV": 0.2, "interface_dipole_eV": 0.2}, "definitions": {"electron_barrier_eV": "The substrate's conduction edge less the Fermi level.", "hole_barrier_eV": "The Fermi level less the substrate's valence edge.", "work_of_separation_J_per_m2": "The energy to part the interface into two relaxed slabs, with the film still strained.", "shortest_distance_across_A": "The shortest distance between an atom of the substrate and one of the film.", "interface_dipole_eV": "How far joining raises the film's levels against the substrate's, from where a common vacuum level puts them.", "standard_errors": "Rough allowances for tied endings, a field in a slab, charge in r²SCAN's bands or a semimetal's gap on the k-mesh. They aren't statistical, and leave out the method's own error."}, "search": ["the learned potential PET-MAD, with D3's dispersion, relaxed 32 placings of 2 pairs of endings, and has a work of separation of 0.97 J/m² for this one", "MgAl₂Se₄ ends, before relaxing and in one cell of its face, in Se, Al at 1.1 Å", "LaRh₂ ends, before relaxing and in one cell of its face, in Rh, La at 0.6 Å, Rh₃ at 2.2 Å"], "other_endings": ["in the same DFT with LaRh₂ ending in La, Rh₃ at 1.7 Å, which ranks 0.13 J/m² behind: electron barrier 0.57 eV, hole barrier 1.39 eV, dipole −1.81 eV and work of separation 0.67 J/m², with a bare work function of 2.18 eV for LaRh₂ and La–Se nearest across (its joined cell's furthest atom, of Al, moved 0.88 Å)"], "bonding": "shortest distance across 2.45 Å (Rh–Se, the film's atom first); contacts within 1.17 times their covalent radii and 0.7 Å of both atoms' shortest: Rh–Se 4.4 per nm² at 2.45–2.69 Å, La–Se 4.4 per nm² at 3.05–3.41 Å", "structure": {"cell_A": [[-1.937, 10.065, 0.0], [-7.748, -6.71, 0.0], [0.0, 0.0, 51.2]], "symbols": "Se Al Se Mg Se Al Se Se Al Se Mg Se Al Se Se Al Se Mg Se Al Se Se Al Se Mg Se Al Se Se Al Se Mg Se Al Se Se Al Se Mg Se Al Se Se Al Se Mg Se Al Se Se Al Se Mg Se Al Se Se Al Se Mg Se Al Se Se Al Se Mg Se Al Se Se Al Se Mg Se Al Se Se Al Se Mg Se Al Se Se Al Se Mg Se Al Se Se Al Se Mg Se Al Se La Rh Rh Rh La Rh La Rh Rh Rh La Rh La Rh Rh Rh La Rh La Rh Rh Rh La Rh La Rh Rh Rh La Rh La Rh Rh Rh La Rh La Rh Rh Rh La Rh La Rh Rh Rh La Rh La Rh Rh Rh La Rh La Rh Rh Rh La Rh La Rh Rh Rh La Rh La Rh Rh Rh La Rh", "substrate_atoms": 98, "positions_from_the_learned_potential_A": [[-3.87, -2.25, 6.7], [-5.81, -1.13, 7.75], [-5.81, -1.12, 10.04], [-3.87, -2.24, 11.47], [-3.87, -0.0, 12.9], [-5.81, -3.36, 15.19], [-3.87, -2.24, 16.24], [-3.87, -0.0, 19.56], [-3.87, -2.24, 20.61], [-3.87, -2.24, 22.9], [-5.81, -3.36, 24.33], [-5.8, -1.12, 25.85], [-5.79, -1.14, 28.13], [-5.84, -3.41, 29.19], [-5.81, 1.1, 6.7], [-7.75, 2.22, 7.75], [-7.75, 2.24, 10.04], [-5.81, 1.12, 11.47], [-5.81, 3.36, 12.9], [-7.75, 0.0, 15.19], [-5.81, 1.12, 16.24], [-5.81, 3.36, 19.56], [-5.81, 1.12, 20.61], [-5.81, 1.12, 22.9], [-7.75, -0.0, 24.33], [-7.73, 2.22, 25.74], [-7.69, 2.26, 28.01], [-7.72, 0.05, 29.18], [-1.93, 1.1, 6.7], [-3.87, 2.22, 7.75], [-3.87, 2.24, 10.04], [-1.94, 1.12, 11.47], [-1.94, 3.36, 12.9], [-3.87, 0.0, 15.19], [-1.94, 1.12, 16.24], [-1.94, 3.36, 19.56], [-1.94, 1.12, 20.61], [-1.94, 1.12, 22.9], [-3.87, -0.0, 24.33], [-3.87, 2.23, 25.81], [-3.91, 2.23, 28.08], [-3.8, -0.06, 29.2], [-3.87, 4.46, 6.7], [-5.81, 5.58, 7.75], [-5.81, 5.59, 10.04], [-3.87, 4.47, 11.47], [-3.87, 6.71, 12.9], [-5.81, 3.36, 15.19], [-3.87, 4.47, 16.24], [-3.87, 6.71, 19.56], [-3.87, 4.47, 20.61], [-3.87, 4.47, 22.9], [-5.81, 3.36, 24.33], [-5.82, 5.59, 25.79], [-5.79, 5.56, 28.06], [-5.83, 3.36, 29.2], [-7.74, 4.46, 6.7], [-7.75, -4.49, 7.75], [-7.75, -4.47, 10.04], [-7.75, 4.47, 11.47], [-5.81, -3.36, 12.9], [-0.0, 0.0, 15.19], [-7.75, 4.47, 16.24], [-5.81, -3.36, 19.56], [-7.75, 4.47, 20.61], [-7.75, 4.47, 22.9], [0.0, 0.0, 24.33], [-7.76, -4.45, 25.77], [-7.83, -4.39, 28.04], [-0.02, 0.01, 28.88], [-7.74, -2.25, 6.7], [-1.93, 5.58, 7.75], [-1.94, 5.59, 10.04], [-7.75, -2.24, 11.47], [-7.75, -0.0, 12.9], [-1.94, 3.36, 15.19], [-7.75, -2.24, 16.24], [-7.75, -0.0, 19.56], [-7.75, -2.24, 20.61], [-7.75, -2.24, 22.9], [-1.94, 3.36, 24.33], [-1.93, 5.59, 25.81], [-1.92, 5.58, 28.08], [-2.04, 3.39, 29.27], [-1.93, 7.81, 6.7], [-1.93, -1.13, 7.75], [-1.94, -1.12, 10.04], [-1.94, 7.83, 11.47], [-0.0, -0.0, 12.9], [-3.87, 6.71, 15.19], [-1.94, 7.83, 16.24], [-0.0, -0.0, 19.56], [-1.94, 7.83, 20.61], [-1.94, 7.83, 22.9], [-3.87, 6.71, 24.33], [-1.95, -1.12, 25.73], [-1.95, -1.18, 27.99], [-3.85, 6.7, 29.13], [-2.63, 7.15, 44.5], [-7.46, -2.94, 42.94], [-2.15, 4.62, 42.96], [-7.95, -0.4, 42.96], [-2.64, 7.14, 41.2], [-8.45, -1.8, 40.68], [-3.61, 4.35, 39.98], [-1.67, 6.03, 38.33], [-4.09, 6.86, 38.33], [-1.18, 3.51, 38.33], [-3.61, 4.34, 36.63], [-2.66, 7.15, 36.02], [-8.46, -1.81, 35.35], [-3.63, 8.26, 33.57], [-8.95, 0.73, 33.77], [-3.1, 5.75, 33.67], [-8.42, -1.85, 31.89], [-2.81, -0.63, 31.52], [-1.67, 2.11, 44.5], [-8.43, 2.09, 42.94], [-1.19, -0.41, 42.96], [-6.98, -5.43, 42.96], [-1.67, 2.11, 41.2], [-9.42, 3.23, 40.68], [-2.64, -0.68, 39.98], [-0.7, 0.99, 38.33], [-3.12, 1.83, 38.33], [-2.15, 8.54, 38.33], [-2.64, -0.67, 36.61], [-1.67, 2.1, 36.03], [-9.42, 3.23, 35.34], [-2.63, 3.22, 33.76], [-7.96, -4.34, 33.69], [-2.17, 0.71, 33.7], [-9.43, 3.26, 31.9], [-3.45, 4.25, 31.44], [-6.51, 3.79, 44.5], [-3.59, 0.42, 42.94], [-6.03, 1.27, 42.96], [-4.07, 2.96, 42.96], [-6.51, 3.79, 41.2], [-4.58, 1.56, 40.68], [-7.48, 0.99, 39.98], [-5.54, 2.67, 38.33], [-7.96, 3.51, 38.33], [-5.06, 0.15, 38.33], [-7.48, 1.0, 36.63], [-6.49, 3.79, 36.02], [-4.59, 1.57, 35.32], [-7.47, 4.91, 33.73], [-5.05, 4.08, 33.64], [-7.0, 2.41, 33.67], [-4.7, 1.65, 31.85], [-6.44, -3.95, 31.55], [-5.54, -1.24, 44.5], [-4.56, 5.45, 42.94], [-5.06, -3.76, 42.96], [-3.11, -2.08, 42.96], [-5.54, -1.24, 41.2], [-5.55, 6.59, 40.68], [-6.51, -4.04, 39.98], [-4.57, -2.36, 38.33], [-7.0, -1.52, 38.33], [-6.03, 5.19, 38.33], [-6.5, -4.04, 36.63], [-5.54, -1.24, 36.05], [-5.51, 6.58, 35.32], [-6.53, -0.12, 33.75], [-4.11, -0.96, 33.75], [-6.03, -2.64, 33.79], [-5.48, 6.56, 31.85], [-7.52, 0.93, 31.54]], "relaxed_positions_A": [[-3.87, -2.25, 6.7], [-5.81, -1.13, 7.75], [-5.81, -1.12, 10.04], [-3.87, -2.24, 11.47], [-3.87, 0.0, 12.9], [-5.81, -3.36, 15.19], [-3.87, -2.24, 16.24], [-3.87, 0.0, 19.56], [-3.87, -2.24, 20.61], [-3.87, -2.24, 22.9], [-5.81, -3.36, 24.33], [-5.81, -1.12, 25.81], [-5.83, -1.12, 28.11], [-5.86, -3.39, 29.18], [-5.81, 1.1, 6.7], [-7.75, 2.22, 7.75], [-7.75, 2.24, 10.04], [-5.81, 1.12, 11.47], [-5.81, 3.36, 12.9], [-7.75, 0.0, 15.19], [-5.81, 1.12, 16.24], [-5.81, 3.36, 19.56], [-5.81, 1.12, 20.61], [-5.81, 1.12, 22.9], [-7.75, 0.0, 24.33], [-7.74, 2.23, 25.74], [-7.71, 2.28, 28.02], [-7.73, 0.09, 29.18], [-1.93, 1.1, 6.7], [-3.87, 2.22, 7.75], [-3.87, 2.24, 10.04], [-1.94, 1.12, 11.47], [-1.94, 3.36, 12.9], [-3.87, 0.0, 15.19], [-1.94, 1.12, 16.24], [-1.94, 3.36, 19.56], [-1.94, 1.12, 20.61], [-1.94, 1.12, 22.9], [-3.87, 0.0, 24.33], [-3.87, 2.23, 25.8], [-3.92, 2.23, 28.08], [-3.82, -0.07, 29.19], [-3.87, 4.46, 6.7], [-5.81, 5.58, 7.75], [-5.81, 5.59, 10.04], [-3.87, 4.47, 11.47], [-3.87, 6.71, 12.9], [-5.81, 3.36, 15.19], [-3.87, 4.47, 16.24], [-3.87, 6.71, 19.56], [-3.87, 4.47, 20.61], [-3.87, 4.47, 22.9], [-5.81, 3.36, 24.33], [-5.82, 5.59, 25.76], [-5.8, 5.6, 28.04], [-5.83, 3.38, 29.16], [-7.74, 4.46, 6.7], [-7.75, -4.49, 7.75], [-7.75, -4.47, 10.04], [-7.75, 4.47, 11.47], [-5.81, -3.36, 12.9], [0.0, 0.0, 15.19], [-7.75, 4.47, 16.24], [-5.81, -3.36, 19.56], [-7.75, 4.47, 20.61], [-7.75, 4.47, 22.9], [0.0, 0.0, 24.33], [-7.76, -4.46, 25.76], [-7.83, -4.34, 28.06], [-0.03, 0.04, 28.87], [-7.74, -2.25, 6.7], [-1.93, 5.58, 7.75], [-1.94, 5.59, 10.04], [-7.75, -2.24, 11.47], [-7.75, 0.0, 12.9], [-1.94, 3.36, 15.19], [-7.75, -2.24, 16.24], [-7.75, 0.0, 19.56], [-7.75, -2.24, 20.61], [-7.75, -2.24, 22.9], [-1.94, 3.36, 24.33], [-1.93, 5.59, 25.78], [-1.9, 5.56, 28.06], [-2.08, 3.39, 29.26], [-1.93, 7.81, 6.7], [-1.93, -1.13, 7.75], [-1.94, -1.12, 10.04], [-1.94, 7.83, 11.47], [0.0, 0.0, 12.9], [-3.87, 6.71, 15.19], [-1.94, 7.83, 16.24], [0.0, 0.0, 19.56], [-1.94, 7.83, 20.61], [-1.94, 7.83, 22.9], [-3.87, 6.71, 24.33], [-1.95, -1.13, 25.74], [-1.96, -1.16, 28.03], [-3.84, 6.69, 29.07], [-2.62, 7.15, 44.5], [-7.45, -2.93, 42.94], [-2.14, 4.63, 42.96], [-7.93, -0.39, 42.96], [-2.62, 7.15, 41.2], [-8.44, -1.79, 40.68], [-3.6, 4.36, 39.98], [-1.66, 6.03, 38.33], [-4.08, 6.87, 38.33], [-1.17, 3.52, 38.33], [-3.59, 4.34, 36.61], [-2.66, 7.15, 36.02], [-8.45, -1.81, 35.39], [-3.61, 8.25, 33.55], [-8.93, 0.74, 33.81], [-3.09, 5.75, 33.67], [-8.37, -1.83, 31.9], [-2.85, -0.63, 31.48], [-1.65, 2.12, 44.5], [-8.42, 2.1, 42.94], [-1.17, -0.4, 42.96], [-6.97, -5.43, 42.96], [-1.66, 2.12, 41.2], [-9.41, 3.24, 40.68], [-2.63, -0.68, 39.98], [-0.69, 1.0, 38.33], [-3.11, 1.84, 38.33], [-2.14, 8.55, 38.33], [-2.63, -0.68, 36.6], [-1.65, 2.1, 36.04], [-9.41, 3.23, 35.36], [-2.62, 3.22, 33.82], [-7.95, -4.34, 33.63], [-2.15, 0.71, 33.71], [-9.41, 3.26, 31.9], [-3.38, 4.17, 31.48], [-6.49, 3.8, 44.5], [-3.58, 0.42, 42.94], [-6.02, 1.27, 42.96], [-4.06, 2.96, 42.96], [-6.5, 3.8, 41.2], [-4.56, 1.56, 40.68], [-7.47, 1.0, 39.98], [-5.53, 2.68, 38.33], [-7.95, 3.52, 38.33], [-5.05, 0.16, 38.33], [-7.48, 1.0, 36.61], [-6.47, 3.79, 36.02], [-4.58, 1.57, 35.36], [-7.45, 4.93, 33.76], [-5.05, 4.08, 33.57], [-6.99, 2.41, 33.67], [-4.68, 1.62, 31.84], [-6.39, -3.91, 31.51], [-5.53, -1.23, 44.5], [-4.55, 5.46, 42.94], [-5.05, -3.76, 42.96], [-3.09, -2.07, 42.96], [-5.53, -1.24, 41.2], [-5.53, 6.59, 40.68], [-6.5, -4.03, 39.98], [-4.56, -2.36, 38.33], [-6.98, -1.52, 38.33], [-6.01, 5.19, 38.33], [-6.49, -4.05, 36.61], [-5.55, -1.23, 36.06], [-5.5, 6.57, 35.35], [-6.51, -0.14, 33.69], [-4.09, -0.94, 33.82], [-6.01, -2.64, 33.81], [-5.47, 6.61, 31.84], [-7.54, 0.95, 31.49]], "largest_force_eV_per_A": 0.054}, "notes_on_the_results": {"warnings": ["The Fermi level has reached r²SCAN's own conduction band, whose carriers hold it back, so the barriers are less sure. The edges are read just behind the relaxed atoms.", "A negative barrier's size isn't reliable, since the edges were corrected after the charge had settled, and the k-mesh misses the band's extremum. It means that there is little or no barrier, and that the other is about the gap."]}, "run_times": ["structure search with the learned potential PET-MAD and D3 (170 atoms): 324 s on 16 vCPUs (AMD EPYC).", "r²SCAN+rVV10 potentials and edges of a bulk crystal in our DFT code (7 atoms): 10 s on 16 vCPUs (AMD EPYC).", "HSE06 band edges of a bulk crystal in our DFT code (7 atoms): 10 s on 16 vCPUs (AMD EPYC).", "r²SCAN+rVV10 relaxation of a slab in our DFT code, 3 runs (72 to 170 atoms): 498 to 8,184 s each on 16 vCPUs (AMD EPYC, Intel Xeon).", "r²SCAN+rVV10 single point of a slab in our DFT code (170 atoms): 1,191 s on 60 vCPUs (AMD EPYC).", "r²SCAN+rVV10 relaxation of a slab in our DFT code, 3 runs (98 to 170 atoms): 142 to 3,750 s each on 16 vCPUs (AMD EPYC).", "r²SCAN+rVV10 single point of a slab in our DFT code (98 atoms): 130 s on 16 vCPUs (AMD EPYC).", "r²SCAN+rVV10 single point of a slab in our DFT code, 2 runs (72 atoms): 435 to 517 s each on 16 vCPUs (AMD EPYC).", "r²SCAN+rVV10 single point of a slab in our DFT code (170 atoms): 411 s on 60 vCPUs (AMD EPYC)."]}